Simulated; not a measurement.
{"formula": "HgSb2F12", "space_group": "P-1", "property": "Bader charges", "method": {"name": "r²SCAN+rVV10, with Bader's analysis of the density", "program": "our DFT code", "known_error": "In our tests on over 100 crystals, our DFT code's and VASP's mean charges of an element differed by 0.01 e in the median, and by about 0.3 e at most, in perchlorates, where our DFT code's match a calculation with all the electrons."}, "notes": ["A Bader charge is not an oxidation state: in a salt it's usually smaller, and in an alloy it also counts how the atoms share the space.", "Our own script averages the atoms' charges, and gives any maximum of the density on a bond between two like atoms of a non-metal or metalloid to those atoms.", "The values leave out spin–orbit coupling.", "The remaining notes are on the crystal's structure and ground state.", "The gap of a halide in r²SCAN+rVV10 is typically 25 to 35% too narrow, by our tests."], "values": {"mean_charges_e": {"Hg": 1.45, "Sb": 3.39, "F": -0.69}, "mean_basin_volumes_Å3": {"Hg": 17.6, "Sb": 8.3, "F": 14.6}}, "structure": {"cell": {"a": 5.044, "b": 5.473, "c": 8.618, "alpha": 103.39, "beta": 91.65, "gamma": 113.85}, "sites": [["Hg", "1a", 0, 0, 0], ["Sb", "2i", 0.2473, 0.4754, 0.726], ["F", "2i", 0.1491, 0.7485, 0.2774], ["F", "2i", 0.1897, 0.7218, 0.627], ["F", "2i", 0.23, 0.711, 0.9305], ["F", "2i", 0.3023, 0.2534, 0.5439], ["F", "2i", 0.3249, 0.2648, 0.8604], ["F", "2i", 0.3373, 0.2963, 0.224]], "relaxed_in": "r²SCAN+rVV10", "starting_structure": "a guess, made by putting other elements into another crystal's structure, and relaxing or resizing it with learned potentials"}, "ground_state": {"method": "r²SCAN+rVV10", "program": "our DFT code", "energy_above_hull_meV_per_atom": 0, "magnetic_order": "none"}, "run_times": {"this_property": ["Our DFT code, r²SCAN+rVV10 single point with Bader charges (15 atoms, 216 k-points): 8 s on 16 vCPUs (AMD EPYC)."]}}